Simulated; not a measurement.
{"material": "F-43m BP(110) on Fd-3m Si(110)", "family": "junctions of semiconductors and insulators", "design": {"substrate": "Si", "film": "BP", "fit": 1}, "method": "One abrupt interface between two stoichiometric slabs in vacuum, at 0 K, with the film strained to the substrate. Indices are on the axes of each space group's standard setting. Each crystal was relaxed beforehand in r²SCAN+rVV10 in VASP. The learned potential PET-MAD ranked its faces and endings, and with D3 chose the arrangement, and but for magnetic metals and some other magnets set the film's thinning and inner displacements and each slab's far face, which DFT holds as they are. r²SCAN+rVV10 in our DFT code (PAW, 480 eV, dipole correction) relaxed up to 6 Å on each side of the interface, and the same atoms of each slab alone, for up to three pairs of endings. The values are those of the pair with the highest work of separation less the cost of its two cuts, which is the potential's less what the bare slabs gain in DFT. Band edges are those of the unstrained bulk crystals in HSE06, plus any spin–orbit shift from r²SCAN in VASP, lined up by the atoms' potentials in each slab's middle, and followed to the interface along any field there.", "check_against_measurements": {"summary": "The valence offsets were compared with published measurements on 103 pairs, whatever face was measured, and the conduction offsets on 40, many of them derived from measured gaps. They were 0.91 and 0.93 eV off (root mean square). Half of the valence offsets were within 0.38 eV, but 19 missed by over 1 eV, and the worst by 3.9 eV. Sorted afterwards, those with a face that is said to be made neutral by a partly filled plane, or with a warning of a field, did no better than predicting no change, and those with a gap of over 6 eV were about 1.2 eV off. The work and the dipole are unchecked. About a fifth of the library was added after this comparison: most of its magnets, ordered alloys and semimetals, every crystal of over 24 atoms, and those with Pr, Nd or a noble gas.", "properties": {"valence offset": {"bar": "missed, with a mean error in a change of 0.92 eV, against a bar of 0.35 and 1.76 for predicting no change", "least_change_taken_as_resolved": "0.95 eV"}, "conduction offset": {"bar": "missed, with a mean error in a change of 0.70 eV, against a bar of 0.35 and 1.42 for predicting no change", "least_change_taken_as_resolved": "0.95 eV"}}}, "known_limit": "Our DFT code often warns that a k-mesh, which is shifted off Γ, lacks the crystal's symmetry. For 107 bulk crystals with that warning, the HSE06 gaps were within 0.1 eV of VASP's. Its effect on the slabs is untested.", "warnings": ["Nothing tests how far the two crystals would react in time, or whether this interface could be grown. Other faces, endings or oxygen contents can give very different values."], "caution": "Some of these results are doubtful; see the notes after them.", "substrate": {"formula": "Si", "space_group": "Fd-3m", "lattice_lengths_A": [5.431, 5.431, 5.431], "face": "(110)", "cells_in_the_ending": 1, "outer_planes_before_relaxing": "Si₂, Si₂ at 1.9 Å", "hse06_gap_eV": 1.12, "r2scan_rvv10_gap_without_spin_orbit_coupling_eV": 0.72, "spin_orbit_coupling_included": false, "bare_ionisation_energy_eV": 5.53, "bare_electron_affinity_eV": 4.41}, "film": {"formula": "BP", "space_group": "F-43m", "lattice_lengths_A": [4.527, 4.527, 4.527], "face": "(110)", "cells_in_the_ending": 1, "outer_planes_before_relaxing": "BP, BP at 1.6 Å", "on_the_relaxed_bare_face": "each element's outermost atom lies at a depth of 0.0 Å for P and 0.5 Å for B", "note": "The lattice lengths are the unstrained crystal's, and the bare levels the strained film's.", "hse06_gap_eV": 1.95, "r2scan_rvv10_gap_without_spin_orbit_coupling_eV": 1.38, "spin_orbit_coupling_included": false, "bare_ionisation_energy_eV": 5.92, "bare_electron_affinity_eV": 3.97}, "fit": "3 cells of BP(110) on 2 of Si(110), with [1-1-2] along [001], in 41.7 Å² and 136 atoms; the film is strained by −2.0% and −2.0% in the plane and +0.8% along its normal", "values": {"valence_offset_eV": 0.09, "conduction_offset_eV": 0.92, "work_of_separation_J_per_m2": 2.81, "shortest_distance_across_A": 1.99, "interface_dipole_eV": 0.48, "alignment": "between types I and II, as the two valence edges are nearly level"}, "standard_errors": {}, "definitions": {"valence_offset_eV": "The film's valence edge less the substrate's.", "conduction_offset_eV": "The film's conduction edge less the substrate's.", "work_of_separation_J_per_m2": "The energy to part the interface into two relaxed slabs, with the film still strained.", "shortest_distance_across_A": "The shortest distance between an atom of the substrate and one of the film.", "interface_dipole_eV": "How far joining raises the film's levels against the substrate's, from where a common vacuum level puts them."}, "search": ["the learned potential PET-MAD, with D3's dispersion, relaxed 32 placings, and has a work of separation of 2.81 J/m² for this one", "Si ends, before relaxing and in one cell of its face, in Si₂, Si₂ at 1.9 Å", "BP ends, before relaxing and in one cell of its face, in BP, BP at 1.6 Å", "the far face of Si, away from the interface, is capped with hydrogen, which the count of atoms includes"], "other_endings": [], "bonding": "shortest distance across 1.99 Å (B–Si, the film's atom first); contacts within 1.17 times their covalent radii and 0.7 Å of both atoms' shortest: B–Si 7.2 per nm² at 1.99–2.14 Å, P–Si 7.2 per nm² at 2.21–2.42 Å", "structure": {"cell_A": [[0.0, 5.431, 0.0], [-7.681, 0.0, 0.0], [0.0, 0.0, 60.48]], "symbols": "Si Si Si Si Si Si Si Si Si Si Si Si Si Si Si Si Si Si Si Si Si Si Si Si H H Si Si Si Si Si Si Si Si Si Si Si Si Si Si Si Si Si Si Si Si Si Si Si Si H H B P B P B P B P B P B P B P B P B P B P B P B P B P B P B P B P B P B P B P B P B P B P B P B P B P B P B P B P B P B P B P B P B P B P B P B P B P B P B P B P B P B P", "substrate_atoms": 52, "positions_from_the_learned_potential_A": [[-3.83, 1.35, 8.92], [-1.91, 0.02, 8.92], [-1.91, 4.08, 10.81], [-3.83, 2.72, 10.82], [-3.84, 1.36, 12.73], [-1.92, 0.0, 12.73], [-1.92, 4.07, 14.64], [-3.84, 2.72, 14.64], [-3.84, 1.36, 16.56], [-1.92, 0.0, 16.56], [-1.92, 4.07, 18.48], [-3.84, 2.72, 18.48], [-3.84, 1.36, 20.4], [-1.92, 0.0, 20.4], [-1.92, 4.07, 22.32], [-3.84, 2.72, 22.32], [-3.84, 1.36, 24.24], [-1.92, 0.0, 24.24], [-1.91, 4.06, 26.19], [-3.86, 2.73, 26.19], [-3.86, 1.23, 28.02], [-1.89, 0.1, 28.03], [-1.54, 4.83, 30.2], [-4.39, 1.8, 30.2], [-3.83, 2.22, 7.7], [-1.91, 4.58, 7.7], [-7.67, 1.35, 8.92], [-5.75, 0.02, 8.92], [-5.75, 4.08, 10.81], [-7.67, 2.72, 10.82], [-7.68, 1.36, 12.73], [-5.76, 0.0, 12.73], [-5.76, 4.07, 14.64], [0.0, 2.72, 14.64], [0.0, 1.36, 16.56], [-5.76, 0.0, 16.56], [-5.76, 4.07, 18.48], [0.0, 2.72, 18.48], [0.0, 1.36, 20.4], [-5.76, 0.0, 20.4], [-5.76, 4.07, 22.32], [-7.68, 2.72, 22.32], [-7.68, 1.36, 24.24], [-5.76, 0.0, 24.24], [-5.78, 4.06, 26.11], [-7.67, 2.71, 26.13], [-7.68, 1.44, 28.07], [-5.78, 5.37, 28.03], [-5.64, 3.71, 29.72], [-0.14, 3.0, 29.85], [-7.67, 2.22, 7.7], [-5.75, 4.58, 7.7], [-3.31, 1.38, 52.29], [-2.57, 5.13, 52.78], [-3.16, 4.3, 51.02], [-2.52, 2.49, 50.99], [-3.16, 1.58, 49.36], [-2.52, 5.19, 49.38], [-3.15, 4.3, 47.77], [-2.52, 2.47, 47.76], [-3.15, 1.58, 46.15], [-2.52, 5.19, 46.15], [-3.15, 4.3, 44.54], [-2.52, 2.47, 44.54], [-3.15, 1.58, 42.93], [-2.52, 5.19, 42.93], [-3.15, 4.3, 41.31], [-2.52, 2.47, 41.31], [-3.15, 1.58, 39.7], [-2.52, 5.19, 39.7], [-3.15, 4.3, 38.09], [-2.52, 2.47, 38.09], [-3.15, 1.58, 36.49], [-2.52, 5.19, 36.49], [-3.15, 4.29, 34.88], [-2.52, 2.48, 34.88], [-3.19, 1.57, 33.31], [-2.48, 5.2, 33.29], [-3.0, 4.33, 31.65], [-2.65, 2.44, 31.67], [-5.87, 3.19, 52.29], [-5.13, 1.51, 52.78], [-5.72, 0.68, 51.02], [-5.08, 4.3, 50.99], [-5.72, 3.39, 49.36], [-5.08, 1.57, 49.38], [-5.71, 0.67, 47.77], [-5.08, 4.28, 47.76], [-5.71, 3.39, 46.15], [-5.08, 1.57, 46.15], [-5.71, 0.67, 44.54], [-5.08, 4.28, 44.54], [-5.71, 3.39, 42.93], [-5.08, 1.57, 42.93], [-5.71, 0.67, 41.31], [-5.08, 4.28, 41.31], [-5.71, 3.39, 39.7], [-5.08, 1.57, 39.7], [-5.71, 0.67, 38.09], [-5.08, 4.28, 38.09], [-5.71, 3.4, 36.47], [-5.08, 1.58, 36.48], [-5.72, 0.7, 34.88], [-5.09, 4.31, 34.86], [-5.7, 3.44, 33.22], [-5.11, 1.61, 33.27], [-5.65, 0.78, 31.59], [-4.95, 4.46, 31.66], [-0.75, 5.0, 52.29], [-0.01, 3.32, 52.78], [-0.6, 2.49, 51.02], [-7.64, 0.68, 50.99], [-0.6, 5.2, 49.36], [-7.64, 3.38, 49.38], [-0.59, 2.49, 47.77], [-7.64, 0.66, 47.76], [-0.59, 5.2, 46.15], [-7.64, 3.38, 46.15], [-0.59, 2.49, 44.54], [-7.64, 0.66, 44.54], [-0.59, 5.2, 42.93], [-7.64, 3.38, 42.93], [-0.59, 2.49, 41.31], [-7.64, 0.66, 41.31], [-0.59, 5.2, 39.7], [-7.64, 3.38, 39.7], [-0.59, 2.49, 38.09], [-7.64, 0.66, 38.09], [-0.6, 5.19, 36.48], [-7.64, 3.37, 36.47], [-0.59, 2.47, 34.86], [-7.63, 0.65, 34.88], [-0.56, 5.17, 33.28], [-7.66, 3.33, 33.2], [-0.69, 2.33, 31.64], [-7.67, 0.58, 31.61]], "relaxed_positions_A": [[-3.83, 1.35, 8.92], [-1.91, 0.02, 8.92], [-1.91, 4.08, 10.81], [-3.83, 2.72, 10.82], [-3.84, 1.36, 12.73], [-1.92, 0.0, 12.73], [-1.92, 4.07, 14.64], [-3.84, 2.72, 14.64], [-3.84, 1.36, 16.56], [-1.92, 0.0, 16.56], [-1.92, 4.07, 18.48], [-3.84, 2.72, 18.48], [-3.84, 1.36, 20.4], [-1.92, 0.0, 20.4], [-1.92, 4.07, 22.32], [-3.84, 2.72, 22.32], [-3.84, 1.36, 24.24], [-1.92, 0.0, 24.24], [-1.9, 4.05, 26.18], [-3.86, 2.74, 26.19], [-3.86, 1.26, 28.01], [-1.9, 0.08, 28.02], [-1.57, 4.85, 30.21], [-4.37, 1.79, 30.21], [-3.83, 2.22, 7.7], [-1.91, 4.58, 7.7], [-7.67, 1.35, 8.92], [-5.75, 0.02, 8.92], [-5.75, 4.08, 10.81], [-7.67, 2.72, 10.82], [-7.68, 1.36, 12.73], [-5.76, 0.0, 12.73], [-5.76, 4.07, 14.64], [0.0, 2.72, 14.64], [0.0, 1.36, 16.56], [-5.76, 0.0, 16.56], [-5.76, 4.07, 18.48], [0.0, 2.72, 18.48], [0.0, 1.36, 20.4], [-5.76, 0.0, 20.4], [-5.76, 4.07, 22.32], [-7.68, 2.72, 22.32], [-7.68, 1.36, 24.24], [-5.76, 0.0, 24.24], [-5.79, 4.07, 26.12], [-7.67, 2.7, 26.14], [-7.69, 1.43, 28.09], [-5.77, 5.37, 28.05], [-5.64, 3.69, 29.73], [-0.15, 3.02, 29.87], [-7.67, 2.22, 7.7], [-5.75, 4.58, 7.7], [-3.3, 1.38, 52.31], [-2.57, 5.13, 52.8], [-3.15, 4.3, 51.04], [-2.51, 2.49, 51.01], [-3.15, 1.58, 49.39], [-2.52, 5.19, 49.41], [-3.15, 4.3, 47.79], [-2.52, 2.48, 47.79], [-3.15, 1.58, 46.17], [-2.52, 5.19, 46.17], [-3.15, 4.3, 44.56], [-2.52, 2.48, 44.56], [-3.15, 1.58, 42.95], [-2.52, 5.19, 42.95], [-3.15, 4.3, 41.34], [-2.52, 2.48, 41.34], [-3.15, 1.58, 39.72], [-2.52, 5.19, 39.72], [-3.15, 4.3, 38.11], [-2.52, 2.48, 38.11], [-3.15, 1.58, 36.51], [-2.52, 5.19, 36.51], [-3.15, 4.29, 34.9], [-2.52, 2.48, 34.9], [-3.18, 1.57, 33.32], [-2.48, 5.2, 33.31], [-3.0, 4.34, 31.66], [-2.64, 2.44, 31.7], [-5.86, 3.19, 52.31], [-5.13, 1.51, 52.8], [-5.71, 0.68, 51.04], [-5.07, 4.3, 51.01], [-5.71, 3.39, 49.39], [-5.08, 1.57, 49.41], [-5.71, 0.68, 47.79], [-5.08, 4.29, 47.79], [-5.71, 3.39, 46.17], [-5.08, 1.57, 46.17], [-5.71, 0.68, 44.56], [-5.08, 4.29, 44.56], [-5.71, 3.39, 42.95], [-5.08, 1.57, 42.95], [-5.71, 0.68, 41.34], [-5.08, 4.29, 41.34], [-5.71, 3.39, 39.72], [-5.08, 1.57, 39.72], [-5.71, 0.68, 38.11], [-5.08, 4.29, 38.11], [-5.71, 3.4, 36.49], [-5.07, 1.58, 36.5], [-5.72, 0.69, 34.9], [-5.08, 4.31, 34.88], [-5.69, 3.44, 33.24], [-5.1, 1.61, 33.29], [-5.65, 0.79, 31.6], [-4.95, 4.46, 31.68], [-0.74, 5.0, 52.31], [-0.01, 3.32, 52.8], [-0.59, 2.49, 51.04], [-7.63, 0.68, 51.01], [-0.59, 5.2, 49.39], [-7.64, 3.38, 49.41], [-0.59, 2.49, 47.79], [-7.64, 0.67, 47.79], [-0.59, 5.2, 46.17], [-7.64, 3.38, 46.17], [-0.59, 2.49, 44.56], [-7.64, 0.67, 44.56], [-0.59, 5.2, 42.95], [-7.64, 3.38, 42.95], [-0.59, 2.49, 41.34], [-7.64, 0.67, 41.34], [-0.59, 5.2, 39.72], [-7.64, 3.38, 39.72], [-0.59, 2.49, 38.11], [-7.64, 0.67, 38.11], [-0.59, 5.19, 36.5], [-7.64, 3.37, 36.49], [-0.58, 2.47, 34.87], [-7.63, 0.65, 34.9], [-0.55, 5.16, 33.29], [-7.65, 3.33, 33.23], [-0.68, 2.34, 31.66], [-7.67, 0.58, 31.63]], "largest_force_eV_per_A": 0.027}, "notes_on_the_results": {"warnings": ["Alone, the slab of Si has states deep in its gap, as a face that isn't fully reconstructed does. Its bare levels, the dipole and the work may therefore be far from a real surface's, and so may the line-up where the crystals hardly bond."]}, "run_times": ["structure search with the learned potential PET-MAD and D3 (136 atoms): 261 s on 16 vCPUs (AMD EPYC).", "r²SCAN+rVV10 potentials and edges of a bulk crystal in our DFT code, 2 runs (2 atoms): 5 to 6 s each on 16 vCPUs (Intel Xeon).", "HSE06 band edges of a bulk crystal in our DFT code, 2 runs (2 atoms): 6 to 7 s each on 16 vCPUs (Intel Xeon).", "r²SCAN+rVV10 relaxation of a slab in our DFT code, 3 runs (52 to 136 atoms): 39 to 175 s each on 16 vCPUs (AMD EPYC).", "r²SCAN+rVV10 single point of a slab in our DFT code, 3 runs (52 to 136 atoms): 23 to 75 s each on 16 vCPUs (AMD EPYC)."]}